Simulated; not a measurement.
{"material": "amorphous Si₈₃Sr₁₇ oxynitride with 19% N", "family": "silicate, aluminate and oxynitride glasses", "design": {"Al": 0, "Mg": 0, "Sr": 17, "La": 0, "Y": 0, "Sc": 0, "Ta": 0, "Ti": 0, "nitrogen": 19}, "nominal_atomic_percent": {"Si": 31.07, "Sr": 6.36, "O": 50.68, "N": 11.89}, "method": "One small cell of this glass, which a learned potential quenched from the melt. r²SCAN in the DFT code relaxed the atoms without spin, in a cell whose volume the potential had set, and HSE06 was run on the result. A gap lies between a cell's highest filled and lowest empty levels at Γ, so tail and defect states count. The formation energy is from the elements' crystals and O₂ and N₂ molecules, with no correction. The quench is many orders of magnitude faster than any real melt's, and the glass has no hydrogen or pores, so a deposited film may be denser or lighter. This composition may crystallise, unmix or lose nitrogen when it is really melted.", "check_against_measurements": "None of these values has been checked against measurements.", "atoms_in_the_cell": {"N": 10, "O": 42, "Si": 26, "Sr": 5}, "shows_crystalline_order": false, "formation_energy_ev_per_atom": -2.575, "r2scan_gap_ev": 2.954, "hse06_gap_ev": 3.828, "relaxation": {"converged": true, "steps": 5, "energy_change_ev": -0.125, "largest_force_left_ev_per_angstrom": 0.052}, "structure_from_the_learned_potential": {"cubic_cell_side_angstrom": 10.524, "positions_angstrom": {"N": [[1.135, 8.435, 0.843], [8.276, 6.531, 8.974], [9.431, 8.217, 2.63], [5.389, 5.051, 1.765], [7.94, 6.06, 1.388], [3.298, 2.092, 6.107], [2.647, 4.331, 7.666], [6.966, 8.872, 1.527], [1.501, 4.356, 4.993], [5.685, 0.215, 6.029]], "O": [[2.097, 9.338, 8.329], [2.411, 6.757, 5.814], [6.922, 2.58, 7.164], [2.571, 0.947, 1.636], [8.305, 0.391, 6.962], [5.339, 2.382, 4.3], [3.12, 6.623, 1.482], [4.25, 6.426, 3.854], [1.068, 8.836, 3.943], [3.675, 8.702, 10.441], [0.177, 3.053, 8.174], [0.377, 0.047, 6.654], [4.737, 6.119, 7.207], [7.071, 2.215, 2.236], [10.39, 6.662, 4.863], [4.381, 4.908, 9.674], [3.403, 9.054, 2.406], [9.214, 9.042, 5.198], [6.902, 4.435, 9.982], [4.636, 9.086, 8.008], [0.539, 4.66, 2.078], [0.639, 2.497, 0.584], [4.616, 8.086, 5.632], [9.291, 8.677, 7.74], [0.033, 0.255, 1.99], [3.711, 0.369, 4.085], [5.302, 2.664, 0.312], [1.08, 2.409, 3.181], [2.991, 4.303, 2.719], [2.918, 6.935, 8.741], [9.296, 4.317, 10.518], [6.866, 8.136, 6.964], [1.11, 4.895, 9.837], [7.181, 0.732, 0.131], [7.061, 6.846, 3.481], [7.187, 9.109, 9.282], [5.085, 0.528, 1.82], [4.173, 4.692, 5.484], [7.158, 4.281, 3.765], [0.424, 5.625, 7.235], [7.737, 1.814, 4.81], [9.291, 9.51, 0.194]], "Si": [[10.177, 8.183, 4.165], [2.733, 8.19, 1.195], [7.626, 9.613, 0.243], [3.696, 5.542, 8.346], [1.018, 4.405, 8.219], [7.848, 7.668, 2.214], [5.52, 9.037, 6.63], [8.118, 5.529, 10.31], [3.693, 0.092, 2.469], [3.371, 8.548, 8.879], [3.913, 5.638, 2.483], [1.014, 5.863, 5.682], [7.859, 8.017, 8.299], [1.5, 3.98, 3.287], [5.446, 4.294, 0.203], [0.295, 4.128, 0.548], [6.86, 5.47, 2.606], [1.052, 1.478, 1.851], [10.337, 9.197, 1.492], [4.477, 1.307, 5.209], [6.837, 2.659, 3.765], [7.109, 1.251, 6.252], [6.122, 1.506, 1.118], [9.497, 9.843, 6.578], [2.938, 3.739, 6.007], [4.041, 6.441, 5.512]], "Sr": [[6.78, 4.927, 6.489], [1.835, 1.261, 8.098], [2.355, 9.393, 5.665], [0.384, 7.564, 9.179], [8.49, 2.279, 9.035]]}}, "structure_relaxed_by_dft": {"cubic_cell_side_angstrom": 10.524, "positions_angstrom": {"N": [[1.135, 8.465, 0.856], [8.283, 6.55, 8.998], [9.407, 8.219, 2.645], [5.38, 5.055, 1.762], [7.923, 6.077, 1.396], [3.307, 2.085, 6.095], [2.65, 4.334, 7.649], [6.916, 8.827, 1.504], [1.513, 4.371, 4.995], [5.688, 0.219, 6.019]], "O": [[2.11, 9.313, 8.326], [2.401, 6.768, 5.845], [6.953, 2.602, 7.119], [2.558, 0.941, 1.644], [8.3, 0.392, 6.95], [5.34, 2.38, 4.285], [3.101, 6.62, 1.475], [4.215, 6.448, 3.845], [1.055, 8.826, 3.976], [3.688, 8.689, 10.441], [0.195, 3.038, 8.166], [0.374, 0.037, 6.688], [4.766, 6.105, 7.189], [7.054, 2.232, 2.205], [10.376, 6.663, 4.896], [4.397, 4.897, 9.652], [3.406, 9.048, 2.404], [9.211, 9.037, 5.211], [6.906, 4.432, 10.004], [4.649, 9.08, 7.997], [0.535, 4.667, 2.084], [0.637, 2.499, 0.611], [4.63, 8.075, 5.624], [9.305, 8.685, 7.762], [0.022, 0.266, 2.019], [3.703, 0.375, 4.072], [5.285, 2.662, 0.293], [1.106, 2.415, 3.206], [2.988, 4.302, 2.72], [2.949, 6.92, 8.74], [9.301, 4.321, 10.513], [6.885, 8.14, 6.964], [1.108, 4.883, 9.838], [7.16, 0.732, 0.126], [7.04, 6.831, 3.499], [7.202, 9.14, 9.274], [5.075, 0.536, 1.813], [4.174, 4.692, 5.454], [7.149, 4.268, 3.77], [0.414, 5.612, 7.25], [7.742, 1.794, 4.777], [9.275, 9.506, 0.226]], "Si": [[10.163, 8.183, 4.167], [2.734, 8.196, 1.188], [7.603, 9.6, 0.261], [3.718, 5.54, 8.323], [1.021, 4.396, 8.227], [7.821, 7.682, 2.235], [5.531, 9.022, 6.623], [8.113, 5.537, 10.326], [3.684, 0.085, 2.463], [3.393, 8.534, 8.874], [3.899, 5.644, 2.479], [1.008, 5.865, 5.695], [7.872, 8.035, 8.313], [1.498, 3.991, 3.29], [5.444, 4.291, 0.2], [0.295, 4.126, 0.56], [6.862, 5.464, 2.601], [1.048, 1.477, 1.884], [10.328, 9.206, 1.516], [4.482, 1.306, 5.184], [6.838, 2.643, 3.741], [7.123, 1.254, 6.228], [6.105, 1.505, 1.104], [9.5, 9.837, 6.583], [2.959, 3.73, 5.988], [4.021, 6.448, 5.502]], "Sr": [[6.828, 4.974, 6.438], [1.859, 1.233, 8.133], [2.349, 9.422, 5.652], [0.409, 7.579, 9.193], [8.487, 2.265, 9.016]]}}, "run_times": ["a learned potential's quench at 7 K/ps in LAMMPS, 4 melts to a run, 4 runs (401 to 403 atoms): 2,801 to 2,922 s each on 4 vCPUs (Intel Xeon).", "a learned potential's quench of 6 small cells in LAMMPS (80 atoms): 290 s on 4 vCPUs (AMD EPYC).", "r²SCAN relaxation, 6 runs (80 to 85 atoms): 35 to 86 s each on 16 vCPUs (Intel Xeon).", "r²SCAN single point, 6 runs (80 to 85 atoms): 8 to 16 s each on 16 vCPUs (Intel Xeon).", "HSE06 single point, 6 runs (80 to 85 atoms): 19 to 34 s each on 16 vCPUs (Intel Xeon)."]}